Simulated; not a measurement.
{"formula": "Ga2Al2As2O9", "space_group": "Pbam", "property": "lattice thermal conductivity", "of": {"temperature_K": 300}, "method": {"name": "the phonons' Boltzmann equation with three-phonon, four-phonon and isotope scattering, and wave-like tunnelling between branches, on forces from r²SCAN", "program": "The DFT code, and phono3py 4.13, with our own scripts for the force constants, the four-phonon rates and the isotopes' scattering", "known_error": "In our test of r²SCAN near 300 K on 44 crystals that are bonded in three dimensions, it lay typically 13% above single crystals' measured values and 50% above polycrystals', and one in ten was off by a factor of 2. Our first tests had four-phonon rates from the quartic constants alone. With this record's method, on r²SCAN's or r²SCAN+rVV10's forces from the DFT code, 68 crystals' conductivities near 300 K lay a median of 12% above their measured values, and missed them by a factor of 1.3 on average. Most of those have no molecular ion."}, "notes": ["The crystal is taken as perfectly ordered, and any mixing of its elements on one kind of site, as in a solid solution, would usually lower the conductivity, and greatly if their masses differ widely.", "The conductivity is a mean over directions, for the perfect lattice as it is at 0 K, whether or not that survives to this temperature.", "The force constants were fitted to the forces in 48 randomly displaced supercells, with Born charges found by perturbation theory with r²SCAN.", "The strongest bonds set the cubic forces' share, which says little of a loosely held atom.", "The carriers' medians are weighted by the heat that each mode carries, and that of the free path needn't be the product of the other two. These medians follow whichever modes still carry the heat, so more scattering can raise them.", "Branches are counted from the lowest at each wavevector.", "The phonons' mesh has 175 wavevectors, and a listed mode's share of the heat is that of all its equivalent wavevectors together. The modes nearest Γ also stand for the longer waves that the mesh misses, so their shares, and those of the lowest frequencies, depend on the mesh.", "Tunnelling between branches is in the conductivity, and is left out of the shares of the heat and of the medians.", "An element's sites are numbered in the order in which the structure lists them.", "Wavevectors q are in the reciprocal axes of the conventional cell.", "The remaining notes are on the crystal's structure and ground state.", "The gap in r²SCAN is typically 20 to 30% too narrow, by our tests."], "structure": {"cell": {"a": 7.787, "b": 7.935, "c": 5.645}, "sites": [["Ga", "4g", 0.1559, 0.3376, 0], ["Al", "4e", 0, 0, 0.245], ["As", "4h", 0.1892, 0.6851, 0.5], ["O", "2c", 0, 0.5, 0], ["O", "4g", 0.1177, 0.8988, 0], ["O", "4h", 0.1354, 0.9082, 0.5], ["O", "8i", 0.1501, 0.1942, 0.2664]], "relaxed_in": "r²SCAN", "starting_structure": "a guess, made by putting other elements into another crystal's structure, and relaxing or resizing it with learned potentials"}, "values": {"conductivity_W_per_m_K": 7.3, "conductivity_by_axis_W_per_m_K": {"a": 5.9, "b": 6.5, "c": 9.4}, "isotopically_pure_conductivity_W_per_m_K": 7.3, "conductivity_in_100_nm_grains_W_per_m_K": 4.1, "conductivity_by_axis_within_one_100_nm_grain_W_per_m_K": {"a": 3.2, "b": 3.5, "c": 5.5}, "frequency_below_which_heat_is_carried_in_100_nm_grains_cm-1": {"50%": 75, "90%": 430}, "percent_of_heat_by_the_lowest_three_branches_in_100_nm_grains": 55, "lattice_thermal_diffusivity_mm2_per_s": 2.9, "isochoric_heat_capacity_MJ_per_m3_K": 2.54, "heat_carriers": {"median_free_path_nm": 100, "median_speed_km_per_s": 3.5, "median_lifetime_ps": 25, "percent_of_heat_capacity_that_carries_half_the_heat": 0.39}, "frequency_below_which_heat_is_carried_cm-1": {"50%": 49, "90%": 336}, "percent_of_heat_by_frequency_cm-1": {"0 to 50": 51, "50 to 100": 25, "100 to 150": 5, "150 to 200": 4, "200 to 250": 2, "250 to 300": 3, "300 to 350": 1, "350 to 400": 3, "400 to 450": 2, "over 450": 5}, "percent_of_heat_by_branch": {"1": 39, "2": 27, "3": 10, "4": 0, "5": 1, "6": 1, "7 to 90": 23}, "modes_that_carry_the_most_heat": [{"branch": 1, "at": "q = (0, 0, 1/7)", "equivalent_wavevectors": 2, "frequency_cm-1": 33, "speed_km_per_s": 3.9, "lifetime_ps": 110, "percent_of_heat": 6.1}, {"branch": 2, "at": "q = (0, 0, 1/7)", "equivalent_wavevectors": 2, "frequency_cm-1": 35, "speed_km_per_s": 4.1, "lifetime_ps": 95, "percent_of_heat": 5.9}, {"branch": 1, "at": "q = (1/5, 1/5, 1/7)", "equivalent_wavevectors": 8, "frequency_cm-1": 49, "speed_km_per_s": 3.5, "lifetime_ps": 40, "percent_of_heat": 5.5}, {"branch": 2, "at": "q = (0, 1/5, 0)", "equivalent_wavevectors": 2, "frequency_cm-1": 36, "speed_km_per_s": 4.1, "lifetime_ps": 85, "percent_of_heat": 5.3}, {"branch": 1, "at": "q = (1/5, 0, 0)", "equivalent_wavevectors": 2, "frequency_cm-1": 33, "speed_km_per_s": 3.7, "lifetime_ps": 98, "percent_of_heat": 5.1}, {"branch": 1, "at": "q = (1/5, 1/5, 0)", "equivalent_wavevectors": 4, "frequency_cm-1": 35, "speed_km_per_s": 2.9, "lifetime_ps": 87, "percent_of_heat": 4.6}, {"branch": 1, "at": "q = (0, 1/5, 1/7)", "equivalent_wavevectors": 4, "frequency_cm-1": 45, "speed_km_per_s": 3.6, "lifetime_ps": 40, "percent_of_heat": 3.2}, {"branch": 3, "at": "q = (0, 1/5, 0)", "equivalent_wavevectors": 2, "frequency_cm-1": 50, "speed_km_per_s": 5.6, "lifetime_ps": 27, "percent_of_heat": 3.1}], "heat_capacity_weighted_anharmonic_linewidth_percent_of_frequency": 1.9, "cubic_forces_at_classical_thermal_displacements_percent_of_harmonic": 13, "four_phonon_percent_of_heat_carrying_phonons_scattering": 14, "tunnelling_percent_of_conductivity": 7}, "ground_state": {"method": "r²SCAN", "program": "dft", "energy_above_hull_meV_per_atom": 0, "magnetic_order": "none"}, "notes_on_the_results": {"notes": ["The isotopes' scattering is by Tamura's formula, with each atom's density of modes from our own sum over 11,111 wavevectors, in place of phono3py's widths.", "The four-phonon rates are our own sum of the golden rule. Beside the quartic constants, their amplitude has the cubic ones in second order, which cancel much of the quartic term where stiff bonds swing.", "Resonances, which the three-phonon rates already count, are subtracted from the four-phonon ones, and a rate that then falls below zero is set to zero.", "The conductivity would be 22% higher without four-phonon scattering, and unchanged in the relaxation-time approximation.", "Our own correction for the longest sound waves, which phono3py's mesh samples poorly, gives 20% of the conductivity.", "The grains' walls are taken to scatter every phonon. The conductivity in grains includes 0.51 W/(m K) of tunnelling, which was calculated again with the walls' scattering added to the modes' widths. The values by axis within one grain include tunnelling.", "Tunnelling isn't calculated again for the mean values without four-phonon scattering and with one isotope of each element, but is held at 0.51 W/(m K).", "By the fitted force constants, the lowest optical mode at Γ is 99 cm⁻¹, moving the atoms mostly along c, with 69% of its kinetic energy on O (63% on O1), 15% on Ga and 15% on As; and the lowest mode of the waves that double the cell, at q = (1/2, 1/2, 0), is 74 cm⁻¹, with 30% of its kinetic energy on As, 28% on O (12% on O4), 24% on Ga and 18% on Al. A mode can be low because its atoms are heavy, so these shares needn't show which atom is held most loosely.", "A separate calculation of its harmonic spectrum, by frozen waves, found no imaginary mode at its own wavevectors."]}, "run_times": {"this_property": ["Drawing of randomly displaced supercells: 3 s on 4 vCPUs (AMD EPYC).", "r²SCAN single point, 52 runs: from 8 s (90 atoms, 4 k-points) to 46 s (150 atoms, 2×2×2 k-mesh) on 16 vCPUs (AMD EPYC), summing to 16 min.", "r²SCAN DFPT permittivity and Born charges with their ground state (30 atoms, 24 k-points, further k-points of its own for the field's response): 19 s on 16 vCPUs (AMD EPYC).", "phono3py and our own script, phonon Boltzmann transport with three-phonon scattering and randomly sampled four-phonon processes, after a fit of force constants to given forces (30 atoms, 175 three-phonon q-points): 15 min on 16 vCPUs (AMD EPYC).", "Together these used 8.2 vCPU-hours."]}}